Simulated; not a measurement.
{"capacitor": "A film of wurtzite Al₀.₆₇Sc₀.₃₃N (0001), 8 cation planes thick, at the polar bulk's lattice, between N-ended VN(111) electrodes", "model": "It's a periodic stack at 0 K, which starts as one domain with abrupt, coherent interfaces, though the search may move their outermost anions. One slab of the electrode joins the film's top to the next image's bottom, which shorts the capacitor. The cell's area is 27.6 Å², each plane has 3 of the film's cations, and the electrodes are strained onto it. The alloy is one ordered arrangement, with the same composition in every layer, and its rarer cations in zigzag chains of neighbours across the film, so its gap can differ from a random alloy's. Unless a change is named, the film starts stoichiometric, in whole bilayers. Polarisation is counted from the flat, layered form's, so it points to the metal-polar face.", "method": "Plane-wave PAW DFT in VASP 6.6.1 at 520 eV, with 6 irreducible k-points, Gaussian smearing of 0.15 eV and no spin. For each face the learned potential PET-MAD proposed structures, from a basin-hopping search of the registry and the outermost atoms' places, at one orientation of the electrode. Where it found several low ones, they were ranked by three DFT steps each, in a film of 6 cation planes whose middle was held as in the bulk. The whole stack's atoms and its third cell vector were then relaxed in r²SCAN+rVV10, with PET-MAD proposing the steps. Every other method is a single point on that structure. A barrier is the distance from the Fermi level to the film's band edge, extrapolated to its outermost cations along the straight line of the electrostatic potential at its middle's atoms, whose slope is the field. In a polar (001) fluorite that line is fitted with a tail from each face, which falls to 31% a plane, so its field is the one that the middle would have without the faces' distortions. r²SCAN+rVV10's edges are those of a crystal that repeats the film's middle, on a Γ-centred mesh and without spin–orbit coupling. Each other method's edges are those, moved by its difference from r²SCAN+rVV10 in the bulk. r²SCAN+rVV10, PBEsol, LDA and RPBE, whose gaps are too small, are each self-consistent in the whole stack. The values with HSE06's edges keep r²SCAN+rVV10's potential and Fermi level in the stack. Here HSE06 is also self-consistent in the whole stack, electrode included, on a coarser mesh of 2 irreducible k-points. Its difference from r²SCAN+rVV10 on that mesh is added to r²SCAN+rVV10's values on the usual one. A hybrid isn't reliable in metals, so neither HSE06 value is a reference for the other. As a second code, Quantum ESPRESSO 7.5 repeats PBEsol on the same structure and k-points, with PseudoDojo's norm-conserving pseudopotentials at 84 Ry.", "known_errors": "These ideal interfaces miss our marks against measured ones, which are rough, oxidised and full of defects. Our 52 barriers with HSE06's edges are a mean of 0.6 eV (28%) off, counting three that we couldn't calculate as wholly wrong, and their changes between electrodes 0.47 eV (94%), with 71% of signs right. In GaN the Fermi level always came out too near the valence band, by up to 1.2 eV. In our own tests, HSE06 in the whole stack differed from its edges alone by a mean of 0.15 eV, and by up to 0.7 (25%). An electrode twice as thick moved two stacks' barriers by up to 0.07 eV (3%), and Quantum ESPRESSO matched VASP's PBEsol barriers to a mean of 0.01 eV (under 1%). Faces of nearly the same energy can have very different barriers, and the search can miss a lower one. Between HfO₂, Hf₀.₅Zr₀.₅O₂ and ZrO₂ on one electrode, beyond the usual shift between those films, 30% of the barriers differed by over 0.25 eV (14% of their mean), and the worst by 2.5 eV, which can reverse the change on switching. So such a difference may come from the face that was found, and not from the film or electrode.", "the_film's_bulk": {"lattice": "stress-free", "atoms_in_its_cell": 12, "that_cell's_r²SCAN+rVV10_edges_A": [5.636, 5.657, 4.96], "angles_deg": [90.0, 90.0, 119.9], "gaps_eV": {"r²SCAN+rVV10": 3.28, "PBEsol": 2.8, "LDA": 2.75, "RPBE": 2.94, "TASK": 3.93, "HSE06": 4.2}, "the_polar_phase's_r²SCAN+rVV10_polarisation_across_the_film_uC_per_cm2": 106.3, "its_PBEsol_optical_permittivity": 5.7}, "the_electrodes": {"crystal": "rock-salt VN", "face": "N-ended VN(111)", "r²SCAN+rVV10_bulk_a_b_c_A": [4.097, 4.097, 4.097], "principal_strains_to_fit_the_film_percent": [-2.3, -2.7], "atomic_planes": 9, "atoms_in_its_first_plane": {"N": 4}}, "outcome_polarised_upwards": "It stays polar, with 98% of the bulk's polarisation across its middle.", "barriers_at_the_bottom_and_top_eV": {"HSE06's edges on r²SCAN+rVV10's line-up": {"for_electrons": [2.63, 2.57], "for_holes": [1.48, 1.53]}, "r²SCAN+rVV10": {"for_electrons": [2.29, 2.23], "for_holes": [0.9, 0.96]}, "PBEsol": {"for_electrons": [1.92, 1.88], "for_holes": [0.78, 0.83]}, "LDA": {"for_electrons": [1.89, 1.85], "for_holes": [0.76, 0.8]}, "RPBE": {"for_electrons": [2.05, 1.99], "for_holes": [0.8, 0.85]}, "HSE06 in the whole stack": {"for_electrons": [2.84, 2.8], "for_holes": [1.26, 1.3]}, "PBEsol in Quantum ESPRESSO": {"for_electrons": [1.93, 1.89], "for_holes": [0.78, 0.82]}}, "barriers_on_the_coarser_mesh_eV": {"r²SCAN+rVV10": {"for_electrons": [2.27, 2.23], "for_holes": [0.92, 0.96]}, "HSE06": {"for_electrons": [2.83, 2.8], "for_holes": [1.28, 1.3]}}, "notes_on_the_results": {"doubts": ["In this stack, the bottom electrode's plane 2, counted from the film, rearranged, with atoms 0.6 Å (rms) from its crystal's sites.", "In this stack, spin moves r²SCAN+rVV10's barriers by up to 0.098 eV (3.0% of its gap), and the voltage across the film from -0.054 to 0.023 V (by 142%)."]}, "run_times": ["search for an interface's structure with the learned potential PET-MAD, 2 runs (60 atoms): 236 to 294 s each on 32 vCPUs (AMD EPYC, Intel Xeon).", "first relaxation of a capacitor with the learned potential PET-MAD, 8 runs (72 to 84 atoms): 13 to 19 s each on 8 vCPUs (AMD EPYC).", "PBEsol single points of a capacitor, and of a crystal that repeats its film's middle, in Quantum ESPRESSO (84 atoms): 1,346 s on 32 vCPUs (AMD EPYC)."]}